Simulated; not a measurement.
{"series": "Paramagnetic pairs with Ga on a site of In in bixbyite In₂O₃, at the charge +2", "what_changes": "its partner (a small v is a vacancy)", "about": "These values are gathered from the members' own records, and the series may have further members that aren't given here. A pair of members is compared in the methods that have both. The methods disagree on it if two put it in opposite orders, each by more than any stated margin, and it's otherwise too close to tell if one is within that margin. Signs are counted likewise. A percentage is null where the mean size is within the margin. Agreement between methods doesn't show that they're right.", "quantities": [{"quantity": "the principal hyperfine coupling of ¹¹⁵In, for the shell and along the axis where it's largest in HSE06, in MHz", "methods_and_checks": ["These are calculated by DFT in VASP, in HSE06, a dielectric-dependent PBE0, r²SCAN and PBEsol, all at HSE06's static structure, with no spin–orbit coupling. Even in the hybrids, a small isotropic part can be off by tens of per cent or more for that reason, as each record's tests on radicals show. Each cell has one k-point. For the same spin density a coupling goes as 1/S. Against measured couplings, HSE06's median error in size was 7% for nuclei other than transition-metal guests' own, which passed our check, and 39% for those, which missed it: d³ and d⁵ ions were too small, and the d⁷ and d⁸ ions of Co, Ni and Cu too large."], "members": [{"member": "Mo_In, S = 1/2", "note": "on site 2 of In's 2 kinds (6 O at a mean 2.19 Å in the crystal) and site 2 of In's 2 kinds (6 O at a mean 2.19 Å in the crystal). In PBEsol this coupling differs between the one k-point and a mesh by 10% of the larger.", "HSE06": 208.0, "DD-PBE0": 213.0, "r²SCAN": 278.0, "PBEsol": 348.0}, {"member": "N_O, S = 1/2", "note": "on site 2 of In's 2 kinds (6 O at a mean 2.19 Å in the crystal)", "HSE06": 92.7, "DD-PBE0": 94.0, "r²SCAN": 112.0, "PBEsol": 139.0}], "agreement": {"margin": 1.0, "all methods": {"on_each_member's_sign": {"agree": 2, "disagree": 0}, "on_each_pair's_order": {"agree": 1, "disagree": 0}}, "DD-PBE0 against HSE06": {"on_each_member's_sign": {"agree": 2, "disagree": 0}, "on_each_pair's_order": {"agree": 1, "disagree": 0}, "mean_difference": 3.15, "mean_absolute_difference_as_percent_of_the_mean_size": 2.1, "mean_absolute_difference_in_changes_between_members_as_percent_of_their_mean_size": 3.2}, "r²SCAN against HSE06": {"on_each_member's_sign": {"agree": 2, "disagree": 0}, "on_each_pair's_order": {"agree": 1, "disagree": 0}, "mean_difference": 44.6, "mean_absolute_difference_as_percent_of_the_mean_size": 29.7, "mean_absolute_difference_in_changes_between_members_as_percent_of_their_mean_size": 44.0}, "PBEsol against HSE06": {"on_each_member's_sign": {"agree": 2, "disagree": 0}, "on_each_pair's_order": {"agree": 1, "disagree": 0}, "mean_difference": 93.2, "mean_absolute_difference_as_percent_of_the_mean_size": 62.0, "mean_absolute_difference_in_changes_between_members_as_percent_of_their_mean_size": 81.3}}}, {"quantity": "the principal hyperfine coupling of ¹⁷O, for the shell and along the axis where it's largest in HSE06, in MHz", "methods_and_checks": ["These are calculated by DFT in VASP, in HSE06, a dielectric-dependent PBE0, r²SCAN and PBEsol, all at HSE06's static structure, with no spin–orbit coupling. Even in the hybrids, a small isotropic part can be off by tens of per cent or more for that reason, as each record's tests on radicals show. Each cell has one k-point. For the same spin density a coupling goes as 1/S. Against measured couplings, HSE06's median error in size was 7% for nuclei other than transition-metal guests' own, which passed our check, and 39% for those, which missed it: d³ and d⁵ ions were too small, and the d⁷ and d⁸ ions of Co, Ni and Cu too large."], "members": [{"member": "Mo_In, S = 1/2", "note": "on site 2 of In's 2 kinds (6 O at a mean 2.19 Å in the crystal) and site 2 of In's 2 kinds (6 O at a mean 2.19 Å in the crystal). In PBEsol this coupling differs between the one k-point and a mesh by 10% of the larger.", "HSE06": -18.8, "DD-PBE0": -18.7, "r²SCAN": -23.0, "PBEsol": -19.6}, {"member": "N_O, S = 1/2", "note": "on site 2 of In's 2 kinds (6 O at a mean 2.19 Å in the crystal)", "HSE06": -98.4, "DD-PBE0": -97.5, "r²SCAN": -112.0, "PBEsol": -87.8}], "agreement": {"margin": 1.0, "all methods": {"on_each_member's_sign": {"agree": 2, "disagree": 0}, "on_each_pair's_order": {"agree": 1, "disagree": 0}}, "DD-PBE0 against HSE06": {"on_each_member's_sign": {"agree": 2, "disagree": 0}, "on_each_pair's_order": {"agree": 1, "disagree": 0}, "mean_difference": 0.5, "mean_absolute_difference_as_percent_of_the_mean_size": 0.9, "mean_absolute_difference_in_changes_between_members_as_percent_of_their_mean_size": 1.0}, "r²SCAN against HSE06": {"on_each_member's_sign": {"agree": 2, "disagree": 0}, "on_each_pair's_order": {"agree": 1, "disagree": 0}, "mean_difference": -8.9, "mean_absolute_difference_as_percent_of_the_mean_size": 15.2, "mean_absolute_difference_in_changes_between_members_as_percent_of_their_mean_size": 11.8}, "PBEsol against HSE06": {"on_each_member's_sign": {"agree": 2, "disagree": 0}, "on_each_pair's_order": {"agree": 1, "disagree": 0}, "mean_difference": 4.9, "mean_absolute_difference_as_percent_of_the_mean_size": 9.7, "mean_absolute_difference_in_changes_between_members_as_percent_of_their_mean_size": 14.3}}}]}